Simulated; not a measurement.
{"reaction": "GaF3 + Al(CH3)3 → Ga(CH3)F2 + Al(CH3)2F", "what": "Exchange of ligands in the gas: F on Ga changes places with CH3 on the Al of Al(CH3)3.", "about": "One reaction of two uncharged molecules in the gas. The first is a precursor for atomic layer or chemical vapour deposition, a fragment of one or the product of its earlier exchanges, and the other a co-reactant, etchant, by-product or radical that it may meet. Such reactions run where doses overlap, and are only analogues of those on a surface. The reaction was listed by rule, so the same pair may react faster in another way, and its molecules may never have been made. Each is taken as a monomer, though some, such as BH3 and many of Al's, dimerise. Formulas show which atoms are joined, and no multiple bonds.", "method": {"program": "PySCF 2.15.1, in Gaussian basis sets with density fitting. Elements beyond Kr have scalar-relativistic core potentials, and lighter ones no relativity.", "search": "The learned potential OrbMol-v2 searched each molecule's shapes, conformers and spins. It sought the path from random guesses with the bonds half made, and by drawing the free molecules together, and followed each saddle down on both sides. Isomers of one complex are taken to interconvert freely.", "structures": "The lowest few forms of each molecule and the lowest path's saddles were relaxed in ωB97X-D3(BJ), in def2-TZVP with def2-SVP on C and H. So were that path's intermediates, and the reactants' complex and the deepest one where the potential binds them by over 34 kJ/mol, in one whole spin. That functional also gave the harmonic vibrations (by finite differences), the dipoles, the Mayer bond orders and the Hirshfeld charges, whose free atoms are spherical, spin-restricted Hartree–Fock ones.", "energies": "Single points on those structures in def2-TZVPD, with no counterpoise correction. ωB97M-V is the main method, and each molecule has the spin that is lowest in it. Open shells are unrestricted, and so is a singlet saddle, pair's complex or molecule with a partly filled d shell, where ωB97X-D3(BJ) finds that lower. Those states were tested for stability only in that functional, from which the others start. The d⁰ molecules of Cr, Ru and Os were tested too, unless a doubt says otherwise, but are taken as open shells only where all four functionals prefer that by 8 kJ/mol or more, since exact exchange favours it. Other singlet molecules are restricted and untested. r²SCAN has no exact exchange, and usually puts barriers too low. Spin–orbit coupling is left out, but for the levels of free O, OH and halogen atoms, which are from separate first-order PBE0 runs in our DFT code.", "CCSD(T)": "On restricted Hartree–Fock orbitals with a frozen core, in def2-TZVPP, plus MP2's change on going to def2-QZVPP. It isn't extrapolated to a complete basis. Transition metals' outer s and p shells, and the d shells of Ga to Br and In to I, are correlated in these valence bases with no counterpoise correction, which overbinds their saddles and complexes (by up to 26 kJ/mol, or 39%, in a few tests in MP2).", "thermal_terms": "Ideal gases at 1 bar, of rigid rotors with unscaled harmonic vibrations, each in one conformer. The entropy of modes under about 100 cm⁻¹ is damped by Grimme's formula. All the methods share these terms.", "rates": "Transition-state theory from the free reactants over each saddle, with Eckart's tunnelling. That is in series with their meeting, as hard spheres 5 Å across, and with the products' parting, by detailed balance with such a meeting (or for a single product, with its falling apart at kT/h). They're forward rates, in the limit of high pressure, with any complex in a steady state. An error of 10 kJ/mol changes one eightfold at 300 °C. The shared entropies' error can be tenfold too, and isn't in the spread."}, "known_errors": ["Against measurements on small molecules, ωB97M-V missed three of our five marks. Its reaction enthalpies are off by 7 kJ/mol on average (8%) in 27 cases with no transition metal, which passed, and by 20 (24%) in 14 with one, which missed. Its 16 rates of abstraction are off threefold on average, which passed. Its 12 other rates are off twentyfold, and their changes between like cases by 106%, which missed. The worst are its only two of transition metals: Ti(NMe2)4 with NH3 is ten million times too slow, for no known reason, and Fe(CO)4 with H2, which changes spin, 20,000 times too fast. Its 20 activation energies are off by 7 kJ/mol (42%), which missed. In that order CCSD(T), which lacks that Ti case, is off by 6%, 16%, elevenfold, eightfold and 21%. Four more cases have no calculated rate. Nearly all the rates are of silanes and germanes, and none is of Mo, W, Ru, Rh or Ir, nor of an exchange between centres, a silylation, an addition to an oxo or a transfer of O.", "In 47 random cases with a rate, most of them small, a separate search from other random starts gave one over ten times higher in 1 (2%), by 300,000 times, and over ten times lower in 2.", "DFT refines only the potential's lowest saddle for a stage, unless that fails. "], "molecules": {"GaF3": {"spin": "singlet", "reacting_bonds": ["Ga–F 1.73 Å, order 1.06"], "charges_e": ["Ga +0.83"], "dipole_D": 0.02, "symmetry_number": 6}, "Al(CH3)3": {"spin": "singlet", "reacting_bonds": ["Al–C 1.96 Å, order 1.05"], "dipole_D": 0.01, "symmetry_number": 6}, "Ga(CH3)F2": {"spin": "singlet", "reacting_bonds": ["Ga–C 1.93 Å, order 1.11"], "charges_e": ["Ga +0.69"], "dipole_D": 3.56, "symmetry_number": 2}, "Al(CH3)2F": {"spin": "singlet", "reacting_bonds": ["Al–F 1.67 Å, order 1.06"], "charges_e": ["Al +0.65"], "dipole_D": 1.97, "symmetry_number": 2}}, "reaction_enthalpy_at_298_K_kJ_mol": {"ωB97M-V": -144.7, "PW6B95-D3(BJ)": -145.5, "PBE0-D3(BJ)": -141.9, "r²SCAN-D4": -142.8, "CCSD(T)": -146.4, "range": "4.5 kJ/mol, 3% of their mean size", "signs": "agree"}, "of_which_zero_point_kJ_mol": 3.4, "reaction_entropy_at_298_K_J_mol_K": 20.3, "ωB97M-V_reaction_free_energy_at_1_bar_kJ_mol": {"100 °C": -152.2, "200 °C": -154.1, "300 °C": -156.0, "400 °C": -157.8}, "paths": [{"whole_spin": "singlet", "tries": 64, "path": "The lowest found. A lower one may exist.", "stages": [{"no_barrier": "On the potential the free reactants can fall together into the products' complex with no barrier. ωB97X-D3(BJ) single points at 23 places on that approach, from +2 to -220 kJ/mol over those molecules in their lowest spins, show none over 4 kJ/mol, though one between two of them wouldn't show, and that functional and basis tend to bind more than ωB97M-V does."}], "lowest_complexes_found": [{"what": "the products' complex", "enthalpy_over_the_free_reactants_at_298_K_kJ_mol": {"ωB97M-V": -322.7, "PW6B95-D3(BJ)": -320.8, "PBE0-D3(BJ)": -314.1, "r²SCAN-D4": -326.8, "range": "12.7 kJ/mol, 4% of their mean size", "signs": "agree"}, "entropy_at_298_K_J_mol_K": -166.3, "parting": ["Ga–F 1.93 Å, order 0.48", "Al–C 4.25 Å, order 0.00"], "forming": ["Ga–C 1.93 Å, order 1.13", "Al–F 1.83 Å, order 0.58"], "other_bonds_between_the_two": ["F–Al 1.84 Å, order 0.58"], "charge_on_the_first_reactants_atoms_e": -0.09}]}], "rates": {"no_saddle": "The methods enter only by the reaction's free energy, so their agreement says nothing of the rate's error.", "°C": [100, 200, 300, 400], "log10_rate_constant_cm3_per_molecule_and_s": {"hard spheres": [-9.5, -9.4, -9.4, -9.4]}, "ωB97M-V_log10_chance_per_collision": [0.0, 0.0, 0.0, 0.0], "ωB97M-V_limited_at_300_°C_by": "the reactants' meeting, so this is only a ceiling, and the need to line up can make the real rate far lower"}, "doubts": ["Some of these results are doubtful; see the notes after them."], "notes_on_the_results": {"doubts": ["At 100 °C and 1 bar a complex's free energy in ωB97M-V is 108 kJ/mol under both the free reactants' and the products'. So once collisions have cooled it the pair can be held there, and the products may come far more slowly than this rate, which counts only free reactants."]}, "run_times": ["search over shapes, conformers and spins, with the learned potential OrbMol-v2, 4 runs (4 to 13 atoms): 18 to 26 s each on 4 vCPUs (AMD EPYC, Intel Xeon).", "ωB97X-D3(BJ) relaxations and vibrations, and single points in four functionals, in PySCF, 4 runs (4 to 13 atoms): 86 to 320 s each on 4 vCPUs (AMD EPYC, Intel Xeon).", "search for a reaction's path, with the learned potential OrbMol-v2 (17 atoms): 307 s on 16 vCPUs (AMD EPYC).", "ωB97X-D3(BJ) single points along a path, in PySCF (17 atoms): 377 s on 8 vCPUs (AMD EPYC).", "ωB97X-D3(BJ) relaxation of a complex, its vibrations, and single points in four functionals, in PySCF (17 atoms): 714 s on 8 vCPUs (AMD EPYC).", "CCSD(T) in a triple-zeta basis, and MP2 in that and a quadruple-zeta one, in PySCF (4 atoms): 91 s on 4 vCPUs (Intel Xeon).", "CCSD(T) in a triple-zeta basis, and MP2 in that and a quadruple-zeta one, in PySCF, 3 runs (7 to 13 atoms): 100 to 398 s each on 8 vCPUs (AMD EPYC)."]}